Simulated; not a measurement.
{"subject": "Diffusion of Sc along the (11-21)[1-100] symmetric tilt boundary of Ru (hcp)", "series": ["Solutes and the host's own atoms diffusing along the (11-21)[1-100] symmetric tilt boundary of Ru (hcp), in which the moving element changes", "Diffusion of Sc along grain boundaries of Ru (hcp), in which the boundary changes", "Diffusion of Sc along the (11-21)[1-100] symmetric tilt boundary of metals, in which the host changes"], "method": "Plane-wave PAW r²SCAN, at a cutoff of 450 eV, with no spin–orbit coupling, zero-point energy, tunnelling or entropy. The periodic cell has 160 sites and one defect, 9.4 Å from its images. Its size is fixed, as are the atoms at its second boundary, 12.9 Å away. The perfect crystal's cell has 96 sites, and meshes that are about as dense. A learned potential proposed the defect's forms and the hops between them, some of several atoms at once, within about 4.5 Å of the boundary. An optimiser of ours then relaxed on r²SCAN's forces the forms that might be lowest, and the forms and saddles of the lowest routes, aiming at 0.03 eV/Å, on 5 k-points and with a Gaussian smearing of 0.25 eV. Those runs had no spin. Hops in which atoms pass from site to site in a ring round the cell were left out. Each relaxed hop was traced from end to end, in steps that move no atom by more than about 1 Å, so a short one may have no points but its ends and its top. No frequencies were calculated. Each energy is a single point on 29 k-points, with a search for lower electronic states, extrapolated from a smearing of 0.15 eV. There the program solves a few k-points and interpolates to the rest, and the search's trials take a coarser mesh. The other methods are such single points on r²SCAN's deciding structures, on 29 k-points, scaled to their own volume of Ru: PBEsol (360 eV, lengths × 0.9954) and RPBE (360 eV, lengths × 1.0116). Lengths, charges and moments are r²SCAN's. A route is a chain of hops that carries Sc on without end, at least partly along the named direction, and its migration barrier is its highest point over that defect's lowest form. A guest and its vacancy or extra atom travel together, within about half the cell's width, so routes on which they part are left out. Each activation energy counts from the lowest state in its own cell, so where the boundary binds the mover it can have a higher one than the crystal and still carry more. An activation energy adds the cost of forming that defect from the lowest state of Sc in the same cell, with the host's atoms taken from or given to the perfect crystal.", "known_errors": "In random cases without a gap, a second search, twice as hard and on another potential, changed the easiest direction's value by 0.03 eV on average (2% of the mean value), and by over 0.1 eV in 4 of 32, and the other direction's by 0.02 eV on average (1% of the mean value), and by over 0.1 eV in 3 of 32. In tests, mostly of metals' grain boundaries, a new search in a cell of about twice the area changed the easiest direction's value by 0.15 eV on average (8% of the mean value), and by over 0.1 eV in 7 of 12, and the other direction's by 0.13 eV on average (6% of the mean value), and by over 0.1 eV in 3 of 11. One ordered boundary or interface at 0 K isn't a real one, which is more disordered and has many routes.", "lab_check": "This sort missed its lab check, of activation energies in metals. Differences between guests in one metal were off by 0.41 eV, or 148% of their measured size. Differences between metals' self-diffusion were off by 0.50 eV, or 54% of their measured size. Most guests' measurements are of the triple product, which includes segregation, and were compared with the route's top over the guest in the perfect crystal. The median of three of our higher-energy boundaries stood for a polycrystal. Each was taken in its easiest direction, though a real polycrystal needs the harder ones too.", "clean_boundary": {"method": "r²SCAN", "crystal": "hcp", "disorientation_deg": 35.21, "energy_J_m2": 0.995, "excess_volume_A": 0.05, "work_of_separation_J_m2": 6.13, "roomiest_hole_radius_A": 1.89, "roomiest_hole_radius_in_the_bulk_A": 1.89, "repeat_in_coincidence_cells": 1, "found_by": "A search of 2,897 trials on interatomic potentials, ranked by the learned PET-MAD, varied the grains' slide, the boundary's number of atoms and its repeat, at the crystal's composition. r²SCAN relaxed the lowest candidates, and this is the lowest of those that ended soundly, or the simplest that ties with it."}, "in_the_perfect_crystal": [{"defect": "Sc on a site", "searched": {"PET-MAD": {"starts": 5, "forms": 1}, "r²SCAN": {"forms": 1}}, "forms": [{"form": "A", "Sc": {"neighbours_A": {"Ru": [2.7, 2.7, 2.7, 2.7, 2.7, 2.7, 2.75, 2.75, 2.75, 2.76, 2.76, 2.76]}, "next_atom_beyond_those_A": 3.77, "Voronoi_volume_A3": 14.4, "from_the_nearest_Ru_site_A": 0.0, "Bader_charge_e": 1.5}, "over_the_lowest_form_eV": {"r²SCAN": 0.0}}], "lowest_form_over_the_lowest_state_of_Sc_here_eV": {"r²SCAN": 0.0, "PBEsol": 0.0, "RPBE": 0.0}}, {"defect": "Sc in place of Ru, with one Ru vacancy", "searched": {"PET-MAD": {"starts": 40, "forms": 8, "paths": 32}, "r²SCAN": {"forms": 4, "paths": 3}}, "forms": [{"form": "A", "Sc": {"neighbours_A": {"Ru": [2.63, 2.63, 2.65, 2.66, 2.76, 2.76, 2.79, 2.88, 2.88, 2.88, 2.88]}, "next_atom_beyond_those_A": 3.57, "Voronoi_volume_A3": 16.3, "from_the_nearest_Ru_site_A": 0.28, "Bader_charge_e": 1.52}, "emptiest_Ru_site_before_it_was_emptied": {"neighbours_A": {"Ru": [2.64, 2.64, 2.64, 2.64, 2.64, 2.64, 2.7, 2.7, 2.7, 2.7, 2.7, 2.7]}, "next_atom_beyond_those_A": 3.78, "Voronoi_volume_A3": 13.5}, "nearest_atom_to_that_site_now_A": 2.37, "Sc_to_that_A": 2.37, "over_the_lowest_form_eV": {"r²SCAN": 0.0}}, {"form": "B", "Sc": {"neighbours_A": {"Ru": [2.64, 2.64, 2.67, 2.7, 2.71, 2.71, 2.8, 2.8, 2.85, 2.86, 2.99]}, "next_atom_beyond_those_A": 3.56, "Voronoi_volume_A3": 16.1, "from_the_nearest_Ru_site_A": 0.25, "Bader_charge_e": 1.51}, "emptiest_Ru_site_before_it_was_emptied": {"neighbours_A": {"Ru": [2.64, 2.64, 2.64, 2.64, 2.64, 2.64, 2.7, 2.7, 2.7, 2.7, 2.7, 2.7]}, "next_atom_beyond_those_A": 3.78, "Voronoi_volume_A3": 13.5}, "nearest_atom_to_that_site_now_A": 2.46, "Sc_to_that_A": 2.46, "over_the_lowest_form_eV": {"r²SCAN": 0.09}}, {"form": "C", "Sc": {"neighbours_A": {"Ru": [2.7, 2.7, 2.7, 2.7, 2.71, 2.71, 2.75, 2.75, 2.76, 2.76, 2.76, 2.76]}, "next_atom_beyond_those_A": 3.77, "Voronoi_volume_A3": 14.4, "from_the_nearest_Ru_site_A": 0.01, "Bader_charge_e": 1.5}, "emptiest_Ru_site_before_it_was_emptied": {"neighbours_A": {"Ru": [2.64, 2.64, 2.64, 2.64, 2.64, 2.64, 2.7, 2.7, 2.7, 2.7, 2.7, 2.7]}, "next_atom_beyond_those_A": 3.78, "Voronoi_volume_A3": 13.5}, "nearest_atom_to_that_site_now_A": 2.61, "Sc_to_that_A": 4.67, "over_the_lowest_form_eV": {"r²SCAN": 0.32}}], "lowest_form_over_the_lowest_state_of_Sc_here_eV": {"r²SCAN": 2.48, "PBEsol": 2.67, "RPBE": 2.31}, "main_hops": [{"hop": 1, "between_forms": ["B", "B"], "atoms_that_move_A": [["Sc", 2.21]], "Sc_at_the_top": {"neighbours_A": {"Ru": [2.45, 2.49, 2.49, 2.55, 2.93, 2.93, 2.93, 2.93]}, "next_atom_beyond_those_A": 3.5, "Voronoi_volume_A3": 17.6, "Bader_charge_e": 1.49}, "top_over_its_two_ends_eV": {"r²SCAN": [0.63, 0.63]}, "top_over_the_lowest_form_eV": {"r²SCAN": 0.72}}, {"hop": 2, "between_forms": ["B", "one that isn't listed"], "atoms_that_move_A": [["Ru", 2.63]], "Ru_at_the_top": {"neighbours_A": {"Ru": [2.39, 2.45, 2.45, 2.56, 2.8, 2.8, 2.9, 2.9]}, "next_atom_beyond_those_A": 3.31, "Voronoi_volume_A3": 16.8, "Bader_charge_e": 0.03}, "top_over_the_lowest_form_eV": {"r²SCAN": 2.26}}, {"hop": 3, "between_forms": ["B", "C"], "atoms_that_move_A": [["Ru", 2.61]], "Ru_at_the_top": {"neighbours_A": {"Ru": [2.4, 2.44, 2.44, 2.55, 2.81, 2.81, 2.83, 2.83]}, "next_atom_beyond_those_A": 3.44, "Voronoi_volume_A3": 16.7, "Bader_charge_e": 0.04}, "top_over_its_two_ends_eV": {"r²SCAN": [2.24, 2.01]}, "top_over_the_lowest_form_eV": {"r²SCAN": 2.33}}], "lowest_route_in_any_direction": {"hops_in_a_repeat": 6, "repeat_A": 2.7, "highest_hop": 3, "migration_barrier_eV": {"r²SCAN": 2.33, "PBEsol": 2.4, "RPBE": 2.15}}}, {"defect": "Sc as an interstitial, or on a site beside an interstitial Ru atom", "not_calculated": "The learned potential put this defect's forms, and any routes that it found, over 1 eV above another's."}], "at_the_boundary": [{"defect": "Sc on a site", "searched": {"PET-MAD": {"starts": 23, "forms": 7}, "r²SCAN": {"forms": 3}}, "forms": [{"form": "A", "Sc": {"height_A": 1.26, "neighbours_A": {"Ru": [2.59, 2.62, 2.63, 2.68, 2.71, 2.74, 2.77, 2.79, 2.81, 2.82, 2.93, 3.1, 3.25]}, "next_atom_beyond_those_A": 3.77, "Voronoi_volume_A3": 14.6, "from_the_nearest_Ru_site_A": 0.1, "Bader_charge_e": 1.49}, "over_the_lowest_form_eV": {"r²SCAN": 0.0}}, {"form": "B", "Sc": {"height_A": 0.63, "neighbours_A": {"Ru": [2.57, 2.63, 2.63, 2.69, 2.7, 2.73, 2.76, 2.77, 2.8, 2.85, 2.96, 3.06, 3.29]}, "next_atom_beyond_those_A": 3.75, "Voronoi_volume_A3": 14.6, "from_the_nearest_Ru_site_A": 0.11, "Bader_charge_e": 1.49}, "over_the_lowest_form_eV": {"r²SCAN": 0.05}}], "lowest_form_over_the_lowest_state_of_Sc_here_eV": {"r²SCAN": 0.0, "PBEsol": 0.0, "RPBE": 0.0}}, {"defect": "Sc in place of Ru, with one Ru vacancy", "searched": {"PET-MAD": {"starts": 267, "forms": 244, "paths": 968}, "r²SCAN": {"forms": 21, "paths": 17, "further_tops_looked_at": 34}}, "forms": [{"form": "A", "Sc": {"height_A": 0.11, "neighbours_A": {"Ru": [2.53, 2.58, 2.6, 2.77, 2.85, 2.95, 2.96, 3.13, 3.18]}, "next_atom_beyond_those_A": 3.2, "Voronoi_volume_A3": 18.0, "from_the_nearest_Ru_site_A": 1.05, "Bader_charge_e": 1.56}, "emptiest_Ru_site_before_it_was_emptied": {"height_A": 0.72, "neighbours_A": {"Ru": [2.52, 2.57, 2.61, 2.64, 2.65, 2.65, 2.66, 2.67, 2.7, 2.72, 2.99, 3.11]}, "next_atom_beyond_those_A": 3.41, "Voronoi_volume_A3": 13.7}, "nearest_atom_to_that_site_now_A": 1.47, "Sc_to_that_A": 1.47, "over_the_lowest_form_eV": {"r²SCAN": 0.0}}, {"form": "B", "Sc": {"height_A": 1.17, "neighbours_A": {"Ru": [2.58, 2.61, 2.62, 2.75, 2.78, 2.8, 2.81, 2.92, 2.96, 3.05, 3.09]}, "next_atom_beyond_those_A": 3.47, "Voronoi_volume_A3": 17.1, "from_the_nearest_Ru_site_A": 0.49, "Bader_charge_e": 1.53}, "emptiest_Ru_site_before_it_was_emptied": {"height_A": 0.72, "neighbours_A": {"Ru": [2.52, 2.57, 2.61, 2.64, 2.65, 2.65, 2.66, 2.67, 2.7, 2.72, 2.99, 3.11]}, "next_atom_beyond_those_A": 3.41, "Voronoi_volume_A3": 13.7}, "nearest_atom_to_that_site_now_A": 2.09, "Sc_to_that_A": 2.09, "over_the_lowest_form_eV": {"r²SCAN": 0.03}}, {"form": "C", "Sc": {"height_A": 0.79, "neighbours_A": {"Ru": [2.54, 2.58, 2.65, 2.76, 2.83, 2.83, 2.85, 2.86, 2.89, 3.16]}, "next_atom_beyond_those_A": 3.23, "Voronoi_volume_A3": 17.2, "from_the_nearest_Ru_site_A": 0.61, "Bader_charge_e": 1.52}, "emptiest_Ru_site_before_it_was_emptied": {"height_A": 1.34, "neighbours_A": {"Ru": [2.57, 2.58, 2.58, 2.63, 2.67, 2.67, 2.68, 2.69, 2.69, 2.7, 2.85, 3.11]}, "next_atom_beyond_those_A": 3.41, "Voronoi_volume_A3": 13.7}, "nearest_atom_to_that_site_now_A": 1.98, "Sc_to_that_A": 1.98, "over_the_lowest_form_eV": {"r²SCAN": 0.05}}, {"form": "D", "Sc": {"height_A": 0.88, "neighbours_A": {"Ru": [2.57, 2.58, 2.66, 2.81, 2.82, 2.83, 2.87, 2.99, 3.19]}, "next_atom_beyond_those_A": 3.25, "Voronoi_volume_A3": 17.8, "from_the_nearest_Ru_site_A": 0.78, "Bader_charge_e": 1.55}, "emptiest_Ru_site_before_it_was_emptied": {"height_A": 0.0, "neighbours_A": {"Ru": [2.58, 2.58, 2.61, 2.61, 2.65, 2.65, 2.71, 2.71, 2.78, 2.78, 2.85, 2.85]}, "next_atom_beyond_those_A": 3.63, "Voronoi_volume_A3": 13.7}, "nearest_atom_to_that_site_now_A": 1.8, "Sc_to_that_A": 1.8, "over_the_lowest_form_eV": {"r²SCAN": 0.15}}, {"form": "E", "Sc": {"height_A": 0.54, "neighbours_A": {"Ru": [2.58, 2.6, 2.64, 2.68, 2.77, 2.78, 2.8, 2.94, 3.03, 3.06, 3.07]}, "next_atom_beyond_those_A": 3.29, "Voronoi_volume_A3": 16.9, "from_the_nearest_Ru_site_A": 0.52, "Bader_charge_e": 1.52}, "emptiest_Ru_site_before_it_was_emptied": {"height_A": 0.0, "neighbours_A": {"Ru": [2.58, 2.58, 2.61, 2.61, 2.65, 2.65, 2.71, 2.71, 2.78, 2.78, 2.85, 2.85]}, "next_atom_beyond_those_A": 3.63, "Voronoi_volume_A3": 13.7}, "nearest_atom_to_that_site_now_A": 2.09, "Sc_to_that_A": 2.09, "over_the_lowest_form_eV": {"r²SCAN": 0.26}}, {"form": "F", "Sc": {"height_A": 0.63, "neighbours_A": {"Ru": [2.57, 2.61, 2.63, 2.68, 2.68, 2.71, 2.74, 2.77, 2.8, 2.87, 2.97, 3.04, 3.31]}, "next_atom_beyond_those_A": 3.72, "Voronoi_volume_A3": 14.5, "from_the_nearest_Ru_site_A": 0.1, "Bader_charge_e": 1.48}, "emptiest_Ru_site_before_it_was_emptied": {"height_A": 0.72, "neighbours_A": {"Ru": [2.52, 2.57, 2.61, 2.64, 2.65, 2.65, 2.66, 2.67, 2.7, 2.72, 2.99, 3.11]}, "next_atom_beyond_those_A": 3.41, "Voronoi_volume_A3": 13.7}, "nearest_atom_to_that_site_now_A": 2.31, "Sc_to_that_A": 4.69, "over_the_lowest_form_eV": {"r²SCAN": 0.6}}, {"form": "G", "Sc": {"height_A": 0.01, "neighbours_A": {"Ru": [2.62, 2.63, 2.64, 2.65, 2.69, 2.71, 2.77, 2.77, 2.78, 2.82, 2.91, 2.94]}, "next_atom_beyond_those_A": 3.64, "Voronoi_volume_A3": 14.5, "from_the_nearest_Ru_site_A": 0.05, "Bader_charge_e": 1.48}, "emptiest_Ru_site_before_it_was_emptied": {"height_A": 0.72, "neighbours_A": {"Ru": [2.52, 2.57, 2.61, 2.64, 2.65, 2.65, 2.66, 2.67, 2.7, 2.72, 2.99, 3.11]}, "next_atom_beyond_those_A": 3.41, "Voronoi_volume_A3": 13.7}, "nearest_atom_to_that_site_now_A": 2.37, "Sc_to_that_A": 4.41, "over_the_lowest_form_eV": {"r²SCAN": 0.76}}], "lowest_form_over_the_lowest_state_of_Sc_here_eV": {"r²SCAN": 1.35, "PBEsol": 1.48, "RPBE": 1.23}, "main_hops": [{"hop": 1, "between_forms": ["D", "G"], "atoms_that_move_A": [["Ru", 2.24], ["Sc", 1.8]], "Sc_at_the_top": {"height_A": 0.18, "neighbours_A": {"Ru": [2.56, 2.66, 2.67, 2.7, 2.8, 2.81, 2.81, 2.83, 2.88, 2.91, 2.93, 3.03]}, "next_atom_beyond_those_A": 3.47, "Voronoi_volume_A3": 15.5, "Bader_charge_e": 1.5}, "top_over_its_two_ends_eV": {"r²SCAN": [1.37, 0.76]}, "top_over_the_lowest_form_eV": {"r²SCAN": 1.52}}, {"hop": 2, "between_forms": ["one that isn't listed", "G"], "atoms_that_move_A": [["Ru", 2.43]], "Ru_at_the_top": {"height_A": 0.25, "neighbours_A": {"Ru": [2.39, 2.49, 2.56, 2.56, 2.76, 3.0, 3.02, 3.03]}, "next_atom_beyond_those_A": 3.17, "Voronoi_volume_A3": 16.8, "Bader_charge_e": 0.05}, "top_over_the_lowest_form_eV": {"r²SCAN": 1.83}}, {"hop": 3, "between_forms": ["one that isn't listed", "E"], "atoms_that_move_A": [["Ru", 2.65]], "Ru_at_the_top": {"height_A": 0.75, "neighbours_A": {"Ru": [2.45, 2.52, 2.61, 2.66, 2.75, 2.8, 3.0], "Sc": [2.59]}, "next_atom_beyond_those_A": 3.18, "Voronoi_volume_A3": 17.0, "Bader_charge_e": -0.11}, "top_over_the_lowest_form_eV": {"r²SCAN": 1.85}}, {"hop": 4, "between_forms": ["one that isn't listed", "one that isn't listed"], "atoms_that_move_A": [["Ru", 2.32]], "Ru_at_the_top": {"height_A": 0.66, "neighbours_A": {"Ru": [2.52, 2.53, 2.57, 2.6, 2.77, 2.86, 2.88, 2.95, 3.13]}, "next_atom_beyond_those_A": 3.2, "Voronoi_volume_A3": 17.3, "Bader_charge_e": 0.05}, "top_over_the_lowest_form_eV": {"r²SCAN": 1.89}}, {"hop": 5, "between_forms": ["F", "E"], "atoms_that_move_A": [["Ru", 2.44]], "Ru_at_the_top": {"height_A": 0.3, "neighbours_A": {"Ru": [2.35, 2.48, 2.5, 2.52, 2.85, 2.89, 2.94, 2.96], "Sc": [3.1]}, "next_atom_beyond_those_A": 3.51, "Voronoi_volume_A3": 16.7, "Bader_charge_e": -0.01}, "top_over_its_two_ends_eV": {"r²SCAN": [1.29, 1.63]}, "top_over_the_lowest_form_eV": {"r²SCAN": 1.89}}], "lowest_route_along_[1-100]": {"hops_in_a_repeat": 17, "repeat_A": {"[1-100]": 2.34, "[11-2-6]": 4.47}, "highest_hop": 5, "migration_barrier_eV": {"r²SCAN": 1.89, "PBEsol": 1.99, "RPBE": 1.78}}, "lowest_route_along_[11-2-6]": {"hops_in_a_repeat": 17, "repeat_A": {"[1-100]": 2.34, "[11-2-6]": 4.47}, "highest_hop": 5, "migration_barrier_eV": {"r²SCAN": 1.89, "PBEsol": 1.99, "RPBE": 1.78}}}, {"defect": "Sc as an interstitial, or on a site beside an interstitial Ru atom", "not_calculated": "The learned potential put this defect's forms, and any routes that it found, over 1 eV above another's."}], "result": {"in the perfect crystal": {"carried_in_r²SCAN_by": "Sc in place of Ru, with one Ru vacancy", "activation_energy_eV": {"r²SCAN": 4.81, "PBEsol": 5.08, "RPBE": 4.46}}, "along [1-100]": {"carried_in_r²SCAN_by": "Sc in place of Ru, with one Ru vacancy", "activation_energy_eV": {"r²SCAN": 3.24, "PBEsol": 3.47, "RPBE": 3.01}}, "along [11-2-6]": {"carried_in_r²SCAN_by": "Sc in place of Ru, with one Ru vacancy", "activation_energy_eV": {"r²SCAN": 3.24, "PBEsol": 3.47, "RPBE": 3.01}}, "segregation_energy_eV_negative_if_bound": {"r²SCAN": -0.58, "PBEsol": -0.61, "RPBE": -0.54}, "easiest_top_over_the_lowest_state_in_the_perfect_crystal_eV": {"r²SCAN": 2.66, "PBEsol": 2.86, "RPBE": 2.46}, "easiest_direction_less_the_perfect_crystal_eV": {"r²SCAN": -1.57, "PBEsol": -1.61, "RPBE": -1.45}, "agreement": "The methods agree on the sign. In r²SCAN, PBEsol and RPBE the activation energy is lower along the boundary. They span 0.16 eV, or 10% of the largest.", "with_the_segregation_energy_counted": {"about": "That difference plus the segregation energy is the change in the activation energy of the flux of Sc, while it's dilute and in equilibrium with the perfect crystal. A strongly bound one soon fills its sites, and then gains less.", "easiest_direction_less_the_perfect_crystal_eV": {"r²SCAN": -2.16, "PBEsol": -2.22, "RPBE": -2.0}, "agreement": "The methods agree on the sign. In r²SCAN, PBEsol and RPBE that flux has a lower activation energy along the boundary. They span 0.22 eV, or 10% of the largest."}, "log10_rates": {"about": "The common logarithm of (kT/h) exp(−E/kT), per second, with that activation energy as E. The prefactor is assumed, and entropies and correlation are left out, so it may be off by a few powers of ten.", "at_100_C": {"easiest direction": {"r²SCAN": -30.9, "PBEsol": -34.0, "RPBE": -27.8, "spread": 6.2}, "perfect crystal": {"r²SCAN": -52.1, "PBEsol": -55.7, "RPBE": -47.3, "spread": 8.4}}, "at_400_C": {"easiest direction": {"r²SCAN": -11.1, "PBEsol": -12.8, "RPBE": -9.4, "spread": 3.4}, "perfect crystal": {"r²SCAN": -22.9, "PBEsol": -24.9, "RPBE": -20.2, "spread": 4.7}}}}, "structures": {"of": "Sc in place of Ru, with one Ru vacancy, at the boundary, relaxed in r²SCAN", "cell_A": [[9.3673, 0.0, 0.0], [-4.6836, 8.9433, 0.0], [0.0, 0.0, 25.8807]], "boundary_at_z_A": 12.94, "symbols": "Ru Ru Ru Ru Ru Ru Ru Ru Ru Ru Ru Ru Ru Ru Ru Ru Ru Ru Ru Ru Ru Ru Ru Ru Ru Ru Ru Ru Ru Ru Ru Ru Ru Ru Ru Ru Ru Ru Ru Ru Ru Ru Ru Ru Ru Ru Ru Ru Ru Ru Ru Ru Ru Ru Ru Ru Ru Ru Ru Ru Ru Ru Ru Ru Ru Ru Ru Ru Ru Ru Ru Ru Ru Ru Ru Ru Ru Ru Ru Ru Ru Ru Ru Ru Ru Ru Ru Ru Ru Ru Ru Ru Ru Ru Ru Ru Ru Ru Ru Ru Ru Ru Ru Ru Ru Ru Ru Ru Ru Ru Ru Ru Ru Ru Ru Ru Ru Ru Ru Ru Ru Ru Ru Ru Ru Ru Ru Ru Ru Ru Ru Ru Ru Ru Ru Ru Ru Ru Ru Ru Ru Ru Ru Ru Ru Ru Ru Ru Ru Ru Ru Ru Ru Ru Ru Ru Ru Ru Sc", "lowest_form_A": [[2.34, 2.52, 0.0], [1.03, 0.38, 0.72], [0.16, 2.82, 1.34], [3.35, 0.81, 1.94], [1.33, 0.81, 23.94], [-0.16, 2.82, 24.54], [3.65, 0.38, 25.16], [0.0, 6.99, 0.0], [-1.31, 4.85, 0.72], [-2.18, 7.29, 1.34], [1.01, 5.28, 1.94], [-1.01, 5.28, 23.94], [-2.5, 7.29, 24.54], [1.31, 4.85, 25.16], [7.02, 2.52, 0.0], [5.72, 0.38, 0.72], [4.84, 2.82, 1.34], [8.03, 0.81, 1.94], [6.02, 0.81, 23.94], [4.53, 2.82, 24.54], [8.33, 0.38, 25.16], [4.68, 6.99, 0.0], [3.38, 4.85, 0.72], [2.5, 7.29, 1.34], [5.69, 5.28, 1.94], [3.68, 5.28, 23.94], [2.18, 7.29, 24.54], [5.99, 4.85, 25.16], [2.49, 3.22, 2.61], [0.96, 1.2, 3.25], [0.17, 3.65, 3.89], [3.29, 1.62, 4.54], [2.5, 4.06, 5.19], [0.94, 2.03, 5.84], [2.5, -0.0, 6.47], [3.28, 2.43, 7.1], [0.15, 0.4, 7.75], [0.93, 2.85, 8.4], [2.49, 0.81, 9.06], [-1.41, 3.26, 9.7], [0.12, 1.26, 10.32], [0.94, 3.66, 11.02], [2.5, 1.65, 11.62], [-0.06, 2.01, 12.93], [1.31, 4.11, 13.66], [2.19, 1.67, 14.27], [-0.88, 3.64, 15.02], [-0.11, 1.22, 15.56], [1.43, 3.27, 16.19], [2.19, 0.82, 16.82], [-0.92, 2.85, 17.49], [-0.15, 0.39, 18.12], [1.4, 2.44, 18.78], [2.18, -0.0, 19.41], [-0.94, 2.03, 20.05], [2.18, 4.07, 20.69], [1.39, 1.62, 21.34], [-0.18, 3.65, 22.0], [3.72, 1.2, 22.63], [2.19, 3.23, 23.27], [0.15, 7.7, 2.61], [-1.38, 5.67, 3.25], [-2.17, 8.12, 3.88], [0.95, 6.09, 4.54], [0.16, 8.53, 5.19], [-1.4, 6.5, 5.84], [0.15, 4.47, 6.47], [0.94, 6.9, 7.11], [-2.19, 4.88, 7.76], [-1.41, 7.31, 8.41], [0.14, 5.26, 9.07], [-3.75, 7.74, 9.7], [-2.22, 5.71, 10.36], [-1.37, 8.12, 11.01], [0.08, 6.06, 11.64], [-3.71, 8.64, 12.19], [-2.36, 6.61, 12.95], [-0.98, 8.66, 13.68], [-0.15, 6.14, 14.27], [-3.32, 8.13, 14.88], [-2.46, 5.71, 15.5], [-0.94, 7.75, 16.19], [-0.14, 5.31, 16.86], [-3.28, 7.31, 17.46], [-2.49, 4.88, 18.12], [-0.94, 6.91, 18.78], [-0.16, 4.47, 19.42], [-3.29, 6.51, 20.04], [-0.16, 8.54, 20.69], [-0.95, 6.1, 21.34], [-2.52, 8.13, 22.0], [1.38, 5.67, 22.63], [-0.15, 7.7, 23.27], [7.17, 3.22, 2.61], [5.64, 1.2, 3.25], [4.86, 3.65, 3.88], [7.98, 1.62, 4.54], [7.19, 4.06, 5.19], [5.63, 2.02, 5.83], [7.18, -0.0, 6.47], [7.96, 2.44, 7.13], [4.84, 0.39, 7.76], [5.6, 2.84, 8.4], [7.18, 0.81, 9.05], [3.25, 3.26, 9.7], [4.8, 1.21, 10.32], [5.56, 3.63, 10.87], [7.15, 1.61, 11.61], [3.36, 4.1, 12.22], [4.78, 2.03, 12.95], [6.9, 1.64, 14.27], [3.74, 3.68, 14.87], [4.56, 1.27, 15.56], [6.09, 3.28, 16.18], [6.88, 0.82, 16.83], [3.75, 2.86, 17.49], [4.53, 0.41, 18.13], [6.09, 2.45, 18.74], [6.87, 0.0, 19.41], [3.74, 2.04, 20.05], [6.86, 4.06, 20.69], [6.07, 1.62, 21.34], [4.51, 3.65, 21.99], [8.41, 1.2, 22.63], [6.88, 3.23, 23.27], [4.83, 7.7, 2.61], [3.3, 5.67, 3.25], [2.52, 8.12, 3.88], [5.64, 6.09, 4.54], [4.85, 8.53, 5.19], [3.29, 6.5, 5.83], [4.84, 4.47, 6.47], [5.63, 6.91, 7.1], [2.49, 4.88, 7.75], [3.27, 7.31, 8.41], [4.82, 5.3, 9.03], [0.93, 7.71, 9.71], [2.47, 5.7, 10.34], [3.32, 8.12, 10.99], [4.84, 6.12, 11.62], [0.99, 8.54, 12.21], [2.34, 6.43, 12.94], [3.68, 8.56, 13.68], [4.61, 6.06, 14.23], [1.36, 8.14, 14.89], [2.21, 5.72, 15.54], [3.75, 7.71, 16.16], [4.54, 5.27, 16.81], [1.42, 7.32, 17.47], [2.19, 4.89, 18.13], [3.74, 6.91, 18.77], [4.53, 4.47, 19.41], [1.39, 6.51, 20.05], [4.52, 8.53, 20.69], [3.73, 6.1, 21.34], [2.17, 8.13, 22.0], [6.06, 5.67, 22.63], [4.53, 7.7, 23.27], [-2.16, 4.09, 12.83]], "top_of_the_easiest_route_A": [[2.34, 2.52, 0.0], [1.03, 0.38, 0.72], [0.16, 2.82, 1.34], [3.35, 0.81, 1.94], [1.33, 0.81, 23.94], [-0.16, 2.82, 24.54], [3.65, 0.38, 25.16], [0.0, 6.99, 0.0], [-1.31, 4.85, 0.72], [-2.18, 7.29, 1.34], [1.01, 5.28, 1.94], [-1.01, 5.28, 23.94], [-2.5, 7.29, 24.54], [1.31, 4.85, 25.16], [7.02, 2.52, 0.0], [5.72, 0.38, 0.72], [4.84, 2.82, 1.34], [8.03, 0.81, 1.94], [6.02, 0.81, 23.94], [4.53, 2.82, 24.54], [8.33, 0.38, 25.16], [4.68, 6.99, 0.0], [3.38, 4.85, 0.72], [2.5, 7.29, 1.34], [5.69, 5.28, 1.94], [3.68, 5.28, 23.94], [2.18, 7.29, 24.54], [5.99, 4.85, 25.16], [2.5, 3.22, 2.61], [0.98, 1.18, 3.25], [0.19, 3.63, 3.89], [3.31, 1.59, 4.54], [2.53, 4.03, 5.19], [0.98, 1.98, 5.84], [2.53, -0.05, 6.47], [3.32, 2.38, 7.1], [0.19, 0.35, 7.79], [0.98, 2.78, 8.41], [2.53, 0.74, 9.06], [-1.36, 3.17, 9.66], [0.18, 1.16, 10.41], [1.1, 3.61, 10.94], [2.54, 1.52, 11.6], [-0.54, 0.74, 13.24], [1.31, 4.2, 13.66], [1.96, 1.7, 14.2], [-1.0, 3.76, 14.99], [-0.18, 1.33, 15.63], [1.35, 3.34, 16.17], [2.14, 0.9, 16.83], [-0.99, 2.92, 17.51], [-0.2, 0.46, 18.13], [1.36, 2.49, 18.78], [2.14, 0.04, 19.41], [-0.98, 2.08, 20.06], [2.15, 4.1, 20.69], [1.37, 1.65, 21.34], [-0.19, 3.68, 22.0], [3.71, 1.22, 22.63], [2.18, 3.24, 23.28], [0.16, 7.69, 2.61], [-1.37, 5.65, 3.25], [-2.15, 8.1, 3.89], [0.97, 6.06, 4.54], [0.19, 8.5, 5.19], [-1.36, 6.46, 5.83], [0.2, 4.42, 6.47], [0.98, 6.85, 7.11], [-2.15, 4.82, 7.74], [-1.36, 7.25, 8.4], [0.2, 5.22, 9.06], [-3.7, 7.66, 9.69], [-2.15, 5.61, 10.35], [-1.31, 8.01, 10.98], [0.19, 6.0, 11.62], [-3.57, 8.35, 12.25], [-2.22, 6.35, 12.88], [-1.17, 8.66, 13.58], [-0.16, 6.2, 14.27], [-3.34, 8.2, 14.94], [-2.5, 5.76, 15.56], [-0.98, 7.83, 16.15], [-0.18, 5.38, 16.84], [-3.31, 7.37, 17.47], [-2.54, 4.94, 18.13], [-0.98, 6.97, 18.78], [-0.19, 4.52, 19.42], [-3.32, 6.54, 20.05], [-0.19, 8.57, 20.69], [-0.97, 6.12, 21.34], [-2.54, 8.15, 21.99], [1.37, 5.69, 22.63], [-0.16, 7.71, 23.27], [7.18, 3.22, 2.61], [5.66, 1.18, 3.25], [4.87, 3.63, 3.88], [8.0, 1.59, 4.54], [7.22, 4.02, 5.19], [5.66, 1.99, 5.83], [7.22, -0.05, 6.47], [8.01, 2.38, 7.12], [4.88, 0.34, 7.75], [5.66, 2.78, 8.4], [7.22, 0.74, 9.04], [3.35, 3.19, 9.69], [4.82, 1.15, 10.33], [5.67, 3.58, 10.96], [7.11, 1.49, 11.58], [3.36, 4.01, 12.23], [4.77, 1.95, 12.86], [5.91, 4.18, 13.6], [6.79, 1.76, 14.33], [3.65, 3.72, 14.86], [4.47, 1.3, 15.51], [6.02, 3.34, 16.19], [6.8, 0.87, 16.82], [3.7, 2.91, 17.48], [4.48, 0.46, 18.12], [6.04, 2.49, 18.77], [6.83, 0.05, 19.41], [3.7, 2.07, 20.05], [6.83, 4.1, 20.69], [6.05, 1.65, 21.34], [4.49, 3.68, 21.99], [8.39, 1.22, 22.64], [6.86, 3.24, 23.28], [4.84, 7.69, 2.61], [3.32, 5.65, 3.25], [2.53, 8.1, 3.89], [5.66, 6.06, 4.54], [4.87, 8.5, 5.19], [3.32, 6.46, 5.83], [4.87, 4.42, 6.47], [5.66, 6.86, 7.11], [2.54, 4.82, 7.75], [3.32, 7.26, 8.41], [4.89, 5.22, 9.04], [0.99, 7.65, 9.7], [2.54, 5.65, 10.33], [3.36, 8.05, 11.0], [4.87, 6.0, 11.62], [0.96, 8.44, 12.23], [2.44, 6.5, 12.97], [4.5, 6.25, 14.27], [1.4, 8.22, 14.87], [2.19, 5.79, 15.55], [3.69, 7.82, 16.22], [4.49, 5.34, 16.81], [1.37, 7.38, 17.48], [2.15, 4.93, 18.13], [3.71, 6.96, 18.75], [4.49, 4.52, 19.41], [1.37, 6.55, 20.05], [4.49, 8.57, 20.7], [3.71, 6.12, 21.34], [2.15, 8.15, 21.99], [6.05, 5.69, 22.63], [4.52, 7.71, 23.27], [-1.1, 3.67, 12.39]]}, "run_times": ["search for forms and paths on the learned potential PET-MAD, 17 runs (95 to 160 atoms): 2 to 2,657 s each on 8 vCPUs (AMD EPYC, Intel Xeon).", "search for forms and paths on the learned potential PET-MAD, 2 runs (159 to 161 atoms): 3,407 to 6,464 s each on 16 vCPUs (AMD EPYC).", "force constants on the learned potential PET-MAD, from which DFT's optimiser starts, 14 runs (159 to 160 atoms): 42 to 296 s each on 8 vCPUs (AMD EPYC, Intel Xeon).", "r²SCAN relaxations of forms, paths and saddles in the DFT code, 20 runs (159 to 160 atoms): 16 to 167 s each on one H100.", "r²SCAN single point, with a search for lower electronic states, in the DFT code, 15 runs (159 to 160 atoms): 59 to 82 s each on one H100.", "PBEsol stresses of the perfect crystal, for its lattice, in the DFT code (2 atoms): 13 s on 16 vCPUs (AMD EPYC).", "PBEsol single point, with a search for lower electronic states, in the DFT code, 6 runs (159 to 160 atoms): 28 to 34 s each on one H100.", "RPBE stresses of the perfect crystal, for its lattice, in the DFT code (2 atoms): 13 s on 16 vCPUs (AMD EPYC).", "RPBE single point, with a search for lower electronic states, in the DFT code, 7 runs (159 to 160 atoms): 29 to 38 s each on one H100.", "PBEsol single point, with a search for lower electronic states, in the DFT code (160 atoms): 29 s on one H200.", "r²SCAN relaxations of forms, paths and saddles in the DFT code, 8 runs (95 to 96 atoms): 234 to 908 s each on 8 vCPUs (AMD EPYC 9755).", "r²SCAN single point, with a search for lower electronic states, in the DFT code, 8 runs (95 to 96 atoms): 676 to 1,503 s each on 8 vCPUs (AMD EPYC, AMD EPYC 9755).", "PBEsol single point, with a search for lower electronic states, in the DFT code, 4 runs (95 to 96 atoms): 238 to 597 s each on 8 vCPUs (AMD EPYC, AMD EPYC 9755).", "RPBE single point, with a search for lower electronic states, in the DFT code, 4 runs (95 to 96 atoms): 251 to 593 s each on 8 vCPUs (AMD EPYC, AMD EPYC 9755)."]}